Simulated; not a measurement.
{"material": "Fm-3m Rb₂PbCl₆(111) on P-3m1 Mg₃Sb₂(0001)", "family": "junctions of semiconductors and insulators", "design": {"substrate": "Mg3Sb2", "film": "Rb2PbCl6", "fit": 1}, "method": "Our DFT code. r²SCAN+rVV10 with PAW at 480 eV and a dipole correction, on two stoichiometric slabs that meet at one interface, in vacuum. A metal's slab is about 12 Å thick, and another's about 18 to 22 Å, or less in the densest crystals. The learned potential PET-MAD, with D3, thins the strained film, relaxes each slab's far face, and searches the placings of a few stored endings. It moves a magnetic metal, and some other magnets, only as a whole, and those thin as a usual metal does. For up to three pairs of endings, DFT then relaxes up to 6 Å on each side of the interface, with the rest of the film rigid, and the same atoms of each slab alone. The values are those of the pair with the highest work of separation less the cost of its two cuts, which is the potential's less what the bare slabs gain in DFT. Band edges are the unstrained bulk crystals' in HSE06, plus spin–orbit shifts from r²SCAN in VASP where an element is as heavy as Cu (in a magnet, only with Se, Br, Te or I). They are lined up by the atoms' potentials in each slab's middle, and followed to the interface along any field there. Where a metal's carriers enter r²SCAN's own bands, they are read just behind the relaxed atoms. The crystals were relaxed once beforehand in VASP's r²SCAN+rVV10, and PET-MAD ranked their faces.", "check_against_measurements": {"summary": "The valence offsets were compared with published measurements on 103 pairs, whatever face was measured, and the conduction offsets on 40, many of them derived from measured gaps. They were 0.91 and 0.93 eV off (root mean square). Half of the valence offsets were within 0.38 eV, but 19 missed by over 1 eV, and the worst by 3.9 eV. Sorted afterwards, those with a face that is said to be made neutral by a partly filled plane, or with a warning of a field, did no better than predicting no change, and those with a gap of over 6 eV were about 1.2 eV off. The work and the dipole are unchecked. About a fifth of the library was added after this comparison: most of its magnets, ordered alloys and semimetals, every crystal of over 24 atoms, and those with Pr, Nd or a noble gas.", "properties": {"valence offset": {"bar": "missed, with a mean error in a change of 0.92 eV, against a bar of 0.35 and 1.76 for predicting no change", "least_change_taken_as_resolved": "0.95 eV"}, "conduction offset": {"bar": "missed, with a mean error in a change of 0.70 eV, against a bar of 0.35 and 1.42 for predicting no change", "least_change_taken_as_resolved": "0.95 eV"}}}, "known_limit": "Our DFT code often warns that a k-mesh, which is shifted off Γ, lacks the crystal's symmetry. For 107 bulk crystals with that warning, the HSE06 gaps were within 0.1 eV of VASP's. Its effect on the slabs is untested.", "no_result": "In the learned potential PET-MAD the two crystals' atoms mix at once, so the search found no abrupt interface.", "run_times": ["r²SCAN+rVV10 potentials and edges of a bulk crystal in our DFT code, 2 runs (5 to 9 atoms): 5 to 9 s each on 16 vCPUs (AMD EPYC).", "HSE06 band edges of a bulk crystal in our DFT code, 2 runs (5 to 9 atoms): 6 to 8 s each on 16 vCPUs (AMD EPYC)."]}